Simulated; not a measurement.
{"material": "Cmc2₁ Cs₂Se₃(010) on Cmme Pb₂OClF(010)", "family": "junctions of semiconductors and insulators", "design": {"substrate": "Pb2OClF", "film": "Cs2Se3", "fit": 1}, "method": "One abrupt interface between two stoichiometric slabs in vacuum, at 0 K, with the film strained to the substrate. Indices are on the axes of each space group's standard setting. Each crystal was relaxed beforehand in r²SCAN+rVV10 in VASP. The learned potential PET-MAD ranked its faces and endings, and with D3 chose the arrangement, and but for magnetic metals and some other magnets set the film's thinning and inner displacements and each slab's far face, which DFT holds as they are. r²SCAN+rVV10 in our DFT code (PAW, 480 eV, dipole correction) relaxed up to 6 Å on each side of the interface, and the same atoms of each slab alone, for up to three pairs of endings. The values are those of the pair with the highest work of separation less the cost of its two cuts, which is the potential's less what the bare slabs gain in DFT. Band edges are those of the unstrained bulk crystals in HSE06, plus any spin–orbit shift from r²SCAN in VASP, lined up by the atoms' potentials in each slab's middle, and followed to the interface along any field there.", "check_against_measurements": {"summary": "The valence offsets were compared with published measurements on 103 pairs, whatever face was measured, and the conduction offsets on 40, many of them derived from measured gaps. They were 0.91 and 0.93 eV off (root mean square). Half of the valence offsets were within 0.38 eV, but 19 missed by over 1 eV, and the worst by 3.9 eV. Sorted afterwards, those with a face that is said to be made neutral by a partly filled plane, or with a warning of a field, did no better than predicting no change, and those with a gap of over 6 eV were about 1.2 eV off. The work and the dipole are unchecked. About a fifth of the library was added after this comparison: most of its magnets, ordered alloys and semimetals, every crystal of over 24 atoms, and those with Pr, Nd or a noble gas.", "properties": {"valence offset": {"bar": "missed, with a mean error in a change of 0.92 eV, against a bar of 0.35 and 1.76 for predicting no change", "least_change_taken_as_resolved": "0.95 eV"}, "conduction offset": {"bar": "missed, with a mean error in a change of 0.70 eV, against a bar of 0.35 and 1.42 for predicting no change", "least_change_taken_as_resolved": "0.95 eV"}}}, "known_limit": "Our DFT code often warns that a k-mesh, which is shifted off Γ, lacks the crystal's symmetry. For 107 bulk crystals with that warning, the HSE06 gaps were within 0.1 eV of VASP's. Its effect on the slabs is untested.", "warnings": ["Nothing tests how far the two crystals would react in time, or whether this interface could be grown. Other faces, endings or oxygen contents can give very different values."], "caution": "Some of these results are doubtful; see the notes after them.", "substrate": {"formula": "Pb2OClF", "space_group": "Cmme", "lattice_lengths_A": [5.727, 12.467, 5.735], "face": "(010)", "cells_in_the_ending": 1, "outer_planes_before_relaxing": "Cl, Pb₂ at 1.8 Å (the cut goes through a plane of Cl₂, and leaves it partly filled, with Cl)", "on_the_relaxed_bare_face": "each element's outermost atom lies at a depth of 0.0 Å for Cl, 1.4 Å for Pb, 2.7 Å for O and 2.7 Å for F", "hse06_gap_eV": 3.34, "r2scan_rvv10_gap_without_spin_orbit_coupling_eV": 2.87, "spin_orbit_coupling_included": true, "bare_ionisation_energy_eV": 7.21, "bare_electron_affinity_eV": 3.87}, "film": {"formula": "Cs2Se3", "space_group": "Cmc2_1", "lattice_lengths_A": [7.955, 11.486, 8.168], "face": "(010)", "cells_in_the_ending": 1, "outer_planes_before_relaxing": "Cs₂, Se₂ at 1.1 Å, Se at 1.6 Å, Se at 2.4 Å", "on_the_relaxed_bare_face": "each element's outermost atom lies at a depth of 0.0 Å for Cs and 0.9 Å for Se", "note": "The lattice lengths are the unstrained crystal's, and the bare levels the strained film's.", "hse06_gap_eV": 1.64, "r2scan_rvv10_gap_without_spin_orbit_coupling_eV": 1.02, "spin_orbit_coupling_included": true, "bare_ionisation_energy_eV": 3.5, "bare_electron_affinity_eV": 1.87}, "fit": "1 cell of Cs₂Se₃(010) on 2 of Pb₂OClF(010), with [001] along [10-1], in 65.7 Å² and 100 atoms; the film is strained by +1.9% and −0.8% in the plane and −0.5% along its normal", "values": {"valence_offset_eV": 2.42, "conduction_offset_eV": 0.72, "work_of_separation_J_per_m2": 0.25, "shortest_distance_across_A": 3.55, "interface_dipole_eV": -1.29, "alignment": "staggered (type II), with the lower conduction edge in Pb₂OClF and the higher valence edge in Cs₂Se₃"}, "standard_errors": {}, "definitions": {"valence_offset_eV": "The film's valence edge less the substrate's.", "conduction_offset_eV": "The film's conduction edge less the substrate's.", "work_of_separation_J_per_m2": "The energy to part the interface into two relaxed slabs, with the film still strained.", "shortest_distance_across_A": "The shortest distance between an atom of the substrate and one of the film.", "interface_dipole_eV": "How far joining raises the film's levels against the substrate's, from where a common vacuum level puts them."}, "search": ["the learned potential PET-MAD, with D3's dispersion, relaxed 32 placings, and has a work of separation of 0.27 J/m² for this one", "Pb₂OClF ends, before relaxing and in one cell of its face, in Cl, Pb₂ at 1.8 Å (the cut goes through a plane of Cl₂, and leaves it partly filled, with Cl)", "Cs₂Se₃ ends, before relaxing and in one cell of its face, in Cs₂, Se₂ at 1.1 Å, Se at 1.6 Å, Se at 2.4 Å"], "other_endings": [], "bonding": "shortest distance across 3.55 Å (Se–Cl, the film's atom first); contacts within 1.17 times their covalent radii and 0.7 Å of both atoms' shortest: Cs–Cl 6.1 per nm² at 3.56–3.78 Å, Cs–Pb 3.0 per nm² at 3.86–3.91 Å", "structure": {"cell_A": [[5.727, 5.735, 0.0], [-5.727, 5.735, 0.0], [0.0, 0.0, 56.0]], "symbols": "Cl Pb Pb O O F F Pb Pb Cl Cl Pb Pb O O F F Pb Pb Cl Cl Pb Pb O O F F Pb Pb Cl Cl Pb Pb O O F F Pb Pb Cl Cl Pb Pb O O F F Pb Pb Cl Cl Pb Pb O O F F Pb Pb Cl Cs Cs Se Se Se Se Se Se Cs Cs Cs Cs Se Se Se Se Se Se Cs Cs Cs Cs Se Se Se Se Se Se Cs Cs Cs Cs Se Se Se Se Se Se Cs Cs", "substrate_atoms": 60, "positions_from_the_learned_potential_A": [[0.0, 4.5, 7.55], [2.86, 4.42, 9.02], [-0.0, 1.21, 8.97], [-4.28, 5.78, 10.3], [-1.45, 5.78, 10.3], [1.48, 2.91, 10.33], [-1.48, 8.64, 10.33], [-2.87, 7.03, 11.64], [-0.0, 4.5, 11.59], [2.86, 4.46, 13.46], [-0.0, 1.28, 13.46], [-0.0, 4.46, 15.28], [-2.86, 7.01, 15.28], [-1.43, 5.73, 16.58], [-4.29, 5.73, 16.58], [-1.43, 8.6, 16.58], [1.43, 2.87, 16.58], [-0.0, 1.27, 17.88], [2.86, 4.46, 17.88], [0.0, 4.46, 19.7], [-2.86, 7.01, 19.7], [2.89, 4.47, 21.48], [-0.03, 1.22, 21.54], [-4.29, 5.67, 22.83], [-1.45, 5.71, 22.73], [1.49, 2.84, 22.72], [-1.43, 8.59, 22.8], [-2.85, 7.05, 23.98], [0.02, 10.26, 24.24], [0.1, 1.39, 25.49], [0.0, 10.24, 7.55], [-2.86, 4.42, 9.02], [-0.0, 6.95, 8.97], [1.45, 5.78, 10.3], [4.27, 5.78, 10.3], [1.48, 8.64, 10.33], [-1.48, 2.91, 10.33], [2.86, 7.03, 11.64], [-0.0, 10.23, 11.59], [-2.86, 4.46, 13.46], [0.0, 7.01, 13.46], [0.0, 10.2, 15.28], [2.86, 7.01, 15.28], [4.29, 5.73, 16.58], [1.43, 5.73, 16.58], [-1.43, 2.87, 16.58], [1.43, 8.6, 16.58], [0.0, 7.01, 17.88], [-2.86, 4.46, 17.88], [-0.0, 10.19, 19.7], [2.86, 7.01, 19.7], [-2.91, 4.41, 21.47], [0.02, 7.02, 21.48], [1.45, 5.73, 22.82], [4.26, 5.7, 22.9], [1.44, 8.57, 22.89], [-1.54, 2.81, 22.8], [2.84, 7.02, 24.14], [-0.02, 4.51, 24.03], [-0.2, 6.72, 25.77], [0.96, 6.61, 48.45], [-0.07, 11.32, 48.35], [0.62, 3.23, 47.52], [-2.43, 6.3, 47.51], [-2.8, 8.61, 47.07], [-2.78, 2.87, 46.18], [3.32, 6.29, 45.69], [0.63, 8.98, 45.69], [-0.2, 5.45, 44.8], [-4.62, 6.76, 44.56], [-1.78, 9.61, 42.88], [2.68, 8.34, 42.62], [-2.22, 6.11, 41.82], [0.44, 3.43, 41.82], [0.08, 5.73, 41.3], [-5.64, 5.72, 40.44], [0.44, 9.16, 39.92], [3.52, 6.1, 39.91], [-3.05, 8.34, 39.12], [-1.78, 3.87, 38.85], [1.08, 6.74, 37.17], [-0.19, 11.2, 36.9], [0.65, 3.24, 36.1], [-2.43, 6.29, 36.1], [-2.78, 8.59, 35.58], [-2.78, 2.86, 34.72], [3.3, 6.29, 34.2], [0.65, 8.97, 34.2], [-0.19, 5.47, 33.4], [-4.64, 6.74, 33.14], [-1.74, 9.61, 31.43], [2.58, 8.35, 31.12], [-2.16, 6.09, 30.41], [0.49, 3.4, 30.45], [0.13, 5.69, 29.9], [-0.01, 0.03, 28.97], [0.55, 9.39, 28.09], [3.41, 6.0, 28.5], [-2.9, 8.24, 27.71], [-1.59, 3.66, 27.57]], "relaxed_positions_A": [[0.0, 4.5, 7.55], [2.86, 4.42, 9.02], [-0.0, 1.21, 8.97], [-4.28, 5.78, 10.3], [-1.45, 5.78, 10.3], [1.48, 2.91, 10.33], [-1.48, 8.64, 10.33], [-2.87, 7.03, 11.64], [-0.0, 4.5, 11.59], [2.86, 4.46, 13.46], [0.0, 1.28, 13.46], [0.0, 4.46, 15.28], [-2.86, 7.01, 15.28], [-1.43, 5.73, 16.58], [-4.29, 5.73, 16.58], [-1.43, 8.6, 16.58], [1.43, 2.87, 16.58], [0.0, 1.27, 17.88], [2.86, 4.46, 17.88], [0.0, 4.46, 19.7], [-2.86, 7.01, 19.7], [2.9, 4.46, 21.51], [-0.03, 1.19, 21.61], [-4.27, 5.63, 22.86], [-1.44, 5.67, 22.75], [1.52, 2.82, 22.73], [-1.44, 8.56, 22.8], [-2.84, 7.02, 24.02], [0.02, 10.22, 24.3], [0.1, 1.41, 25.43], [0.0, 10.24, 7.55], [-2.86, 4.42, 9.02], [-0.0, 6.95, 8.97], [1.45, 5.78, 10.3], [4.27, 5.78, 10.3], [1.48, 8.64, 10.33], [-1.48, 2.91, 10.33], [2.86, 7.03, 11.64], [-0.0, 10.23, 11.59], [-2.86, 4.46, 13.46], [0.0, 7.01, 13.46], [0.0, 10.2, 15.28], [2.86, 7.01, 15.28], [4.29, 5.73, 16.58], [1.43, 5.73, 16.58], [-1.43, 2.87, 16.58], [1.43, 8.6, 16.58], [0.0, 7.01, 17.88], [-2.86, 4.46, 17.88], [0.0, 10.19, 19.7], [2.86, 7.01, 19.7], [-2.9, 4.39, 21.49], [0.03, 7.01, 21.52], [1.46, 5.71, 22.83], [4.25, 5.67, 22.94], [1.45, 8.55, 22.91], [-1.54, 2.81, 22.83], [2.85, 7.0, 24.19], [0.01, 4.49, 24.05], [-0.18, 6.74, 25.73], [0.97, 6.63, 48.36], [-0.06, 11.34, 48.25], [0.63, 3.25, 47.43], [-2.42, 6.32, 47.42], [-2.79, 8.63, 46.97], [-2.78, 2.89, 46.09], [3.33, 6.32, 45.59], [0.64, 9.01, 45.59], [-0.19, 5.48, 44.7], [-4.61, 6.79, 44.46], [-1.77, 9.63, 42.79], [2.68, 8.36, 42.52], [-2.21, 6.13, 41.72], [0.45, 3.45, 41.72], [0.09, 5.75, 41.2], [-5.63, 5.75, 40.34], [0.45, 9.18, 39.82], [3.53, 6.13, 39.82], [-3.05, 8.36, 39.02], [-1.77, 3.9, 38.76], [1.09, 6.77, 37.07], [-0.18, 11.23, 36.81], [0.66, 3.26, 36.01], [-2.42, 6.32, 36.01], [-2.78, 8.62, 35.49], [-2.77, 2.88, 34.63], [3.31, 6.31, 34.11], [0.66, 9.0, 34.1], [-0.18, 5.49, 33.31], [-4.63, 6.76, 33.04], [-1.75, 9.68, 31.34], [2.55, 8.37, 31.02], [-2.13, 6.12, 30.35], [0.48, 3.41, 30.42], [0.16, 5.69, 29.82], [-0.08, 0.1, 28.81], [0.53, 9.5, 27.85], [3.33, 6.04, 28.28], [-2.97, 8.25, 27.67], [-1.59, 3.72, 27.53]], "largest_force_eV_per_A": 0.065}, "notes_on_the_results": {"warnings": ["Pb₂OClF's bare levels, and so the dipole, are those of its partly filled plane, and may be far from a real surface's. So may the line-up, where the crystals hardly bond."]}, "run_times": ["structure search with the learned potential PET-MAD and D3 (100 atoms): 204 s on 16 vCPUs (AMD EPYC).", "r²SCAN+rVV10 potentials and edges of a bulk crystal in our DFT code, 2 runs (10 atoms): 8 to 11 s each on 16 vCPUs (AMD EPYC, Intel Xeon).", "HSE06 band edges of a bulk crystal in our DFT code, 2 runs (10 atoms): 8 to 37 s each on 16 vCPUs (AMD EPYC, Intel Xeon).", "r²SCAN+rVV10 relaxation of a slab in our DFT code, 3 runs (40 to 100 atoms): 32 to 161 s each on 16 vCPUs (AMD EPYC, Intel Xeon).", "r²SCAN+rVV10 single point of a slab in our DFT code, 3 runs (40 to 100 atoms): 43 to 479 s each on 16 vCPUs (AMD EPYC, Intel Xeon)."]}